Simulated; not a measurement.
{"formula": "CsVAt3", "space_group": "P6_3/mmc", "property": "band gap", "method": {"name": "HSE06, without phonons or spin–orbit coupling, but for the values that name the coupling", "program": "dft", "known_error": "In our tests on 44 magnetic insulators of 3d metals, HSE06 missed the measured gap, mostly an edge of absorption, by 0.7 eV on average, and was usually too wide."}, "notes": ["Whether the gap is direct is judged in the zone of the magnetic cell, which is twice as large as the crystal's primitive cell and folds its bands.", "Excitations within a partly filled d shell can absorb light far below this gap.", "That is with the moments along c, and is only an estimate, since a magnet's band edges may be other states in the two methods.", "The remaining notes are on the crystal's structure and ground state.", "Nearly all the compounds of At from which the hull is built are copies of like elements' compounds, so a missing competing phase is likelier than usual.", "Spin–orbit coupling, left out unless a result names it, is strong in At. In our r²SCAN tests it raised four astatides' formation energies by 0.2 eV per At atom, lowered KAtF₄'s by as much, and narrowed the astatides' gaps by up to 0.9 eV.", "r²SCAN+rVV10 can choose the wrong magnetic order, or give one to a crystal that really has none."], "caution": "The crystal's structure or ground state is in some doubt; see the notes after the results.", "structure": {"cell": {"a": 8.302, "c": 6.888}, "sites": [["Cs", "2c", "1/3", "2/3", 0.25], ["V", "2a", 0, 0, 0], ["At", "6h", 0.8343, 0.6686, 0.25]], "relaxed_in": "r²SCAN+rVV10", "starting_structure": "a guess, made by putting other elements into another crystal's structure, with its cell estimated from like compounds, by learned potentials and a fit to DFT's volumes"}, "values": {"band_gap_eV": 3.46, "gap_type": "indirect", "least_direct_gap_eV": 3.52, "band_gap_with_spin_orbit_eV": 3.31}, "ground_state": {"method": "r²SCAN+rVV10", "program": "dft", "energy_above_hull_meV_per_atom": 0, "band_gap_eV": 2.01, "band_gap_with_spin_orbit_eV": 1.86, "magnetic_order": "antiferromagnetic"}, "notes_on_the_results": {"notes": ["The gap with spin–orbit coupling is HSE06's, less the 0.15 eV that the coupling takes from the gap in r²SCAN+rVV10 on this structure.", "The remaining notes are on the crystal's structure and ground state.", "The ground state's band edges weren't searched for again with spin–orbit coupling, so its gap with that may be too wide."]}, "run_times": {"this_property": ["HSE06 single point with band energies (20 atoms, 12 k-points, bands at 9 k-points, spin-polarised): 5.1 min on 32 vCPUs (Intel Xeon)."]}}